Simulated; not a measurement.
{"reaction": "Rh(acac)(cod) + CH3CH(CH3)OH → Rh(CH3CH(CH3)O)(cod) + Hacac", "what": "Protolysis in the gas: the CH3CH(CH3)O of CH3CH(CH3)OH takes the place of acac on Rh, and that leaves with its H.", "abbreviations": {"Hacac": "acetylacetone (enol), C5H8O2", "acac": "acetylacetonate, C5H7O2", "cod": "1,5-cyclooctadiene, C8H12", "CH3CH(CH3)O": "isopropoxide"}, "about": "One reaction of two uncharged molecules in the gas. The first is a precursor for atomic layer or chemical vapour deposition, a fragment of one or the product of its earlier exchanges, and the other a co-reactant, etchant, by-product or radical that it may meet. Such reactions run where doses overlap, and are only analogues of those on a surface. The reaction was listed by rule, so the same pair may react faster in another way, and its molecules may never have been made. Each is taken as a monomer, though some, such as BH3 and many of Al's, dimerise. Formulas show which atoms are joined, and no multiple bonds.", "method": {"program": "PySCF 2.15.1, in Gaussian basis sets with density fitting. Elements beyond Kr have scalar-relativistic core potentials, and lighter ones no relativity.", "search": "The learned potential OrbMol-v2 searched each molecule's shapes, conformers and spins. It sought the path from random guesses with the bonds half made, and by drawing the free molecules together, and followed each saddle down on both sides. Isomers of one complex are taken to interconvert freely.", "structures": "The lowest few forms of each molecule and the lowest path's saddles were relaxed in ωB97X-D3(BJ), in def2-TZVP with def2-SVP on C and H. So were that path's intermediates, and the reactants' complex and the deepest one where the potential binds them by over 34 kJ/mol, in one whole spin. That functional also gave the harmonic vibrations (by finite differences), the dipoles, the Mayer bond orders and the Hirshfeld charges, whose free atoms are spherical, spin-restricted Hartree–Fock ones.", "energies": "Single points on those structures in def2-TZVPD, with no counterpoise correction. ωB97M-V is the main method, and each molecule has the spin that is lowest in it. Open shells are unrestricted, and so is a singlet saddle, pair's complex or molecule with a partly filled d shell, where ωB97X-D3(BJ) finds that lower. Those states were tested for stability only in that functional, from which the others start. The d⁰ molecules of Cr, Ru and Os were tested too, unless a doubt says otherwise, but are taken as open shells only where all four functionals prefer that by 8 kJ/mol or more, since exact exchange favours it. Other singlet molecules are restricted and untested. r²SCAN has no exact exchange, and usually puts barriers too low. Spin–orbit coupling is left out, but for the levels of free O, OH and halogen atoms, which are from separate first-order PBE0 runs in our DFT code.", "thermal_terms": "Ideal gases at 1 bar, of rigid rotors with unscaled harmonic vibrations, each in one conformer. The entropy of modes under about 100 cm⁻¹ is damped by Grimme's formula. All the methods share these terms.", "rates": "Transition-state theory from the free reactants over each saddle, with Eckart's tunnelling. That is in series with their meeting, as hard spheres 5 Å across, and with the products' parting, by detailed balance with such a meeting (or for a single product, with its falling apart at kT/h). They're forward rates, in the limit of high pressure, with any complex in a steady state. An error of 10 kJ/mol changes one eightfold at 300 °C. The shared entropies' error can be tenfold too, and isn't in the spread."}, "known_errors": ["Against measurements on small molecules, ωB97M-V missed three of our five marks. Its reaction enthalpies are off by 7 kJ/mol on average (8%) in 27 cases with no transition metal, which passed, and by 20 (24%) in 14 with one, which missed. Its 16 rates of abstraction are off threefold on average, which passed. Its 12 other rates are off twentyfold, and their changes between like cases by 106%, which missed. The worst are its only two of transition metals: Ti(NMe2)4 with NH3 is ten million times too slow, for no known reason, and Fe(CO)4 with H2, which changes spin, 20,000 times too fast. Its 20 activation energies are off by 7 kJ/mol (42%), which missed. In that order CCSD(T), which lacks that Ti case, is off by 6%, 16%, elevenfold, eightfold and 21%. Four more cases have no calculated rate. Nearly all the rates are of silanes and germanes, and none is of Mo, W, Ru, Rh or Ir, nor of an exchange between centres, a silylation, an addition to an oxo or a transfer of O.", "In 47 random cases with a rate, most of them small, a separate search from other random starts gave one over ten times higher in 1 (2%), by 300,000 times, and over ten times lower in 2.", "DFT refines only the potential's lowest saddle for a stage, unless that fails. "], "molecules": {"Rh(acac)(cod)": {"spin": "singlet", "reacting_bonds": ["Rh–O 2.05 Å, order 0.35; summed over that group's 2 donor atoms, 0.70"], "charges_e": ["Rh +0.34"], "dipole_D": 0.47, "symmetry_number": 2}, "CH3CH(CH3)OH": {"spin": "singlet", "reacting_bonds": ["H–O 0.96 Å, order 0.98"], "dipole_D": 1.7, "symmetry_number": 1}, "Rh(CH3CH(CH3)O)(cod)": {"spin": "singlet", "reacting_bonds": ["Rh–O 1.97 Å, order 0.61"], "charges_e": ["Rh +0.33"], "dipole_D": 2.11, "symmetry_number": 1}, "Hacac": {"spin": "singlet", "reacting_bonds": ["H–O 1.01 Å, order 0.86"], "dipole_D": 3.23, "symmetry_number": 1}}, "reaction_enthalpy_at_298_K_kJ_mol": {"ωB97M-V": 128.7, "PW6B95-D3(BJ)": 123.2, "PBE0-D3(BJ)": 117.6, "r²SCAN-D4": 117.9, "range": "11.1 kJ/mol, 9% of their mean size", "signs": "agree"}, "of_which_zero_point_kJ_mol": -6.2, "reaction_entropy_at_298_K_J_mol_K": 11.7, "ωB97M-V_reaction_free_energy_at_1_bar_kJ_mol": {"100 °C": 124.4, "200 °C": 123.5, "300 °C": 122.6, "400 °C": 121.7}, "paths": [{"whole_spin": "singlet", "tries": 76, "path": "The lowest found. A lower one may exist.", "stages": [{"no_barrier": "On the potential the free products can fall together into the reactants' complex with no barrier. ωB97X-D3(BJ) single points at 20 places on that approach, from +7 to -174 kJ/mol over those molecules in their lowest spins, show none over 4 kJ/mol, though one between two of them wouldn't show, and that functional and basis tend to bind more than ωB97M-V does."}], "lowest_complexes_found": [{"what": "the reactants' complex", "enthalpy_over_the_free_reactants_at_298_K_kJ_mol": {"ωB97M-V": -35.7, "PW6B95-D3(BJ)": -33.1, "PBE0-D3(BJ)": -33.1, "r²SCAN-D4": -33.9, "range": "2.6 kJ/mol, 8% of their mean size", "signs": "agree"}, "entropy_at_298_K_J_mol_K": -171.0, "parting": ["Rh–O 2.05 Å, order 0.36; summed over that group's 2 donor atoms, 0.68", "H–O 0.97 Å, order 0.94"], "forming": ["Rh–O 3.91 Å, order 0.00", "H–O 1.96 Å, order 0.04"], "charge_on_the_first_reactants_atoms_e": 0.07}]}], "rates": {"no_saddle": "The methods enter only by the reaction's free energy, so their agreement says nothing of the rate's error.", "°C": [100, 200, 300, 400], "log10_rate_constant_cm3_per_molecule_and_s": {"ωB97M-V": [-27.0, -23.2, -20.7, -18.9], "PW6B95-D3(BJ)": [-26.2, -22.6, -20.2, -18.5], "PBE0-D3(BJ)": [-25.4, -21.9, -19.7, -18.0], "r²SCAN-D4": [-25.5, -22.0, -19.7, -18.1], "range": [1.6, 1.3, 1.0, 0.9]}, "ωB97M-V_log10_chance_per_collision": [-17.5, -13.7, -11.3, -9.5], "ωB97M-V_limited_at_300_°C_by": "the products' parting, so this is only a ceiling, and the need to line up can make the real rate far lower"}, "run_times": ["search over shapes, conformers and spins, with the learned potential OrbMol-v2, 2 runs (32 to 35 atoms): 163 to 193 s each on 16 vCPUs (AMD EPYC).", "ωB97X-D3(BJ) relaxations and vibrations, and single points in four functionals, in PySCF, 2 runs (32 to 35 atoms): 6,096 to 6,346 s each on 16 vCPUs (AMD EPYC).", "search over shapes, conformers and spins, with the learned potential OrbMol-v2, 2 runs (12 to 15 atoms): 19 to 67 s each on 4 vCPUs (AMD EPYC).", "ωB97X-D3(BJ) relaxations and vibrations, and single points in four functionals, in PySCF (12 atoms): 201 s on 4 vCPUs (AMD EPYC).", "ωB97X-D3(BJ) relaxations and vibrations, and single points in four functionals, in PySCF (15 atoms): 399 s on 8 vCPUs (AMD EPYC).", "search for a reaction's path, with the learned potential OrbMol-v2 (47 atoms): 3,666 s on 16 vCPUs (AMD EPYC).", "ωB97X-D3(BJ) single points along a path, in PySCF (47 atoms): 3,585 s on 32 vCPUs (Intel Xeon).", "ωB97X-D3(BJ) relaxation of a complex, its vibrations, and single points in four functionals, in PySCF (47 atoms): 17,655 s on 32 vCPUs (AMD EPYC)."]}